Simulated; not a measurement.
{"material": "F-43m ZnTe(110) on Fm-3m ZrO₂(110)", "family": "junctions of semiconductors and insulators", "design": {"substrate": "ZrO2 Fm-3m", "film": "ZnTe", "fit": 1}, "method": "One abrupt interface between two stoichiometric slabs in vacuum, at 0 K, with the film strained to the substrate. Indices are on the axes of each space group's standard setting. Each crystal was relaxed beforehand in r²SCAN+rVV10 in VASP. The learned potential PET-MAD ranked its faces and endings, and with D3 chose the arrangement, and but for magnetic metals and some other magnets set the film's thinning and inner displacements and each slab's far face, which DFT holds as they are. r²SCAN+rVV10 in our DFT code (PAW, 480 eV, dipole correction) relaxed up to 6 Å on each side of the interface, and the same atoms of each slab alone, for up to three pairs of endings. The values are those of the pair with the highest work of separation less the cost of its two cuts, which is the potential's less what the bare slabs gain in DFT. Band edges are those of the unstrained bulk crystals in HSE06, plus any spin–orbit shift from r²SCAN in VASP, lined up by the atoms' potentials in each slab's middle, and followed to the interface along any field there.", "check_against_measurements": {"summary": "The valence offsets were compared with published measurements on 103 pairs, whatever face was measured, and the conduction offsets on 40, many of them derived from measured gaps. They were 0.91 and 0.93 eV off (root mean square). Half of the valence offsets were within 0.38 eV, but 19 missed by over 1 eV, and the worst by 3.9 eV. Sorted afterwards, those with a face that is said to be made neutral by a partly filled plane, or with a warning of a field, did no better than predicting no change, and those with a gap of over 6 eV were about 1.2 eV off. The work and the dipole are unchecked. About a fifth of the library was added after this comparison: most of its magnets, ordered alloys and semimetals, every crystal of over 24 atoms, and those with Pr, Nd or a noble gas.", "properties": {"valence offset": {"bar": "missed, with a mean error in a change of 0.92 eV, against a bar of 0.35 and 1.76 for predicting no change", "least_change_taken_as_resolved": "0.95 eV"}, "conduction offset": {"bar": "missed, with a mean error in a change of 0.70 eV, against a bar of 0.35 and 1.42 for predicting no change", "least_change_taken_as_resolved": "0.95 eV"}}}, "known_limit": "Our DFT code often warns that a k-mesh, which is shifted off Γ, lacks the crystal's symmetry. For 107 bulk crystals with that warning, the HSE06 gaps were within 0.1 eV of VASP's. Its effect on the slabs is untested.", "warnings": ["Nothing tests how far the two crystals would react in time, or whether this interface could be grown. Other faces, endings or oxygen contents can give very different values."], "caution": "Some of these results are doubtful; see the notes after them.", "substrate": {"formula": "ZrO2", "space_group": "Fm-3m", "lattice_lengths_A": [5.081, 5.081, 5.081], "face": "(110)", "cells_in_the_ending": 1, "outer_planes_before_relaxing": "ZrO₂, ZrO₂ at 1.8 Å", "on_the_relaxed_bare_face": "each element's outermost atom lies at a depth of 0.0 Å for O and 0.3 Å for Zr", "hse06_gap_eV": 5.0, "r2scan_rvv10_gap_without_spin_orbit_coupling_eV": 3.89, "spin_orbit_coupling_included": true, "bare_ionisation_energy_eV": 6.54, "bare_electron_affinity_eV": 1.54}, "film": {"formula": "ZnTe", "space_group": "F-43m", "lattice_lengths_A": [6.085, 6.085, 6.085], "face": "(110)", "cells_in_the_ending": 1, "outer_planes_before_relaxing": "ZnTe, ZnTe at 2.2 Å", "on_the_relaxed_bare_face": "each element's outermost atom lies at a depth of 0.0 Å for Te and 0.7 Å for Zn", "note": "The lattice lengths are the unstrained crystal's, and the bare levels the strained film's.", "hse06_gap_eV": 2.03, "r2scan_rvv10_gap_without_spin_orbit_coupling_eV": 1.83, "spin_orbit_coupling_included": true, "bare_ionisation_energy_eV": 5.38, "bare_electron_affinity_eV": 3.35}, "fit": "2 cells of ZnTe(110) on 3 of ZrO₂(110), with [001] along [1-1-2], in 54.8 Å² and 135 atoms; the film is strained by +2.3% and +2.3% in the plane and −1.3% along its normal", "values": {"valence_offset_eV": 2.58, "conduction_offset_eV": -0.38, "work_of_separation_J_per_m2": 0.75, "shortest_distance_across_A": 1.86, "interface_dipole_eV": 1.42, "alignment": "straddling (type I), with the lower conduction edge in ZnTe and the higher valence edge in ZnTe"}, "standard_errors": {}, "definitions": {"valence_offset_eV": "The film's valence edge less the substrate's.", "conduction_offset_eV": "The film's conduction edge less the substrate's.", "work_of_separation_J_per_m2": "The energy to part the interface into two relaxed slabs, with the film still strained.", "shortest_distance_across_A": "The shortest distance between an atom of the substrate and one of the film.", "interface_dipole_eV": "How far joining raises the film's levels against the substrate's, from where a common vacuum level puts them."}, "search": ["the learned potential PET-MAD, with D3's dispersion, relaxed 32 placings, and has a work of separation of 0.82 J/m² for this one", "ZrO₂ ends, before relaxing and in one cell of its face, in ZrO₂, ZrO₂ at 1.8 Å", "ZnTe ends, before relaxing and in one cell of its face, in ZnTe, ZnTe at 2.2 Å"], "other_endings": [], "bonding": "shortest distance across 1.86 Å (Zn–O, the film's atom first); contacts within 1.17 times their covalent radii and 0.7 Å of both atoms' shortest: Zn–O 1.8 per nm² at 1.86 Å, Te–Zr 3.7 per nm² at 3.19–3.27 Å", "structure": {"cell_A": [[3.593, 5.081, 0.0], [-7.185, 5.081, 0.0], [0.0, 0.0, 51.2]], "symbols": "Zr O O Zr O O Zr O O Zr O O Zr O O Zr O O Zr O O Zr O O Zr O O Zr O O Zr O O Zr O O Zr O O Zr O O Zr O O Zr O O Zr O O Zr O O Zr O O Zr O O Zr O O Zr O O Zr O O Zr O O Zr O O Zr O O Zr O O Zr O O Zr O O Zr O O Zr O O Zr O O Zr O O Zn Te Zn Te Zn Te Zn Te Zn Te Zn Te Zn Te Zn Te Zn Te Zn Te Zn Te Zn Te Zn Te Zn Te Zn Te Zn Te Zn Te Zn Te", "substrate_atoms": 99, "positions_from_the_learned_potential_A": [[-3.59, 5.08, 6.87], [-1.8, 6.31, 6.6], [-5.39, 3.86, 6.6], [-1.79, 7.62, 8.26], [-3.59, 8.88, 8.44], [-3.59, 6.35, 8.44], [-3.59, 5.08, 10.31], [-1.8, 6.35, 10.23], [-5.39, 3.82, 10.23], [-1.8, 7.62, 12.02], [-3.59, 8.89, 12.02], [-3.59, 6.35, 12.02], [-3.59, 5.08, 13.82], [-1.8, 6.35, 13.82], [-5.39, 3.81, 13.82], [-1.8, 7.62, 15.61], [-3.59, 8.89, 15.61], [-3.59, 6.35, 15.61], [-3.59, 5.08, 17.41], [-1.8, 6.35, 17.41], [-5.39, 3.81, 17.41], [-1.8, 7.62, 19.21], [-3.59, 8.89, 19.21], [-3.59, 6.35, 19.21], [-3.6, 5.07, 20.96], [-1.85, 6.2, 21.01], [-1.72, 8.72, 21.09], [-1.86, 7.58, 22.93], [-3.62, 9.04, 22.72], [-3.72, 6.53, 22.78], [-3.78, 5.23, 24.45], [-1.88, 6.05, 24.51], [-5.48, 3.88, 24.5], [-3.59, 10.16, 6.87], [-5.39, 6.31, 6.6], [1.8, 3.86, 6.6], [-5.39, 7.62, 8.26], [0.0, 3.8, 8.44], [0.0, 1.27, 8.44], [3.59, 5.08, 10.31], [-5.39, 6.35, 10.23], [1.8, 3.82, 10.23], [1.8, 2.54, 12.02], [0.0, 3.81, 12.02], [-0.0, 1.27, 12.02], [0.0, 0.0, 13.82], [-5.39, 6.35, 13.82], [1.8, 3.81, 13.82], [1.8, 2.54, 15.61], [0.0, 3.81, 15.61], [-0.0, 1.27, 15.61], [0.0, 0.0, 17.41], [-5.39, 6.35, 17.41], [1.8, 3.81, 17.41], [1.8, 2.54, 19.21], [0.0, 3.81, 19.21], [-0.0, 1.27, 19.21], [-7.09, 5.07, 20.94], [-5.37, 6.13, 20.85], [1.64, 3.64, 21.08], [1.77, 2.78, 23.04], [-0.18, 3.95, 23.05], [0.12, 1.4, 22.72], [0.04, 0.16, 24.39], [-5.39, 6.44, 24.7], [1.93, 4.05, 24.6], [0.0, 5.08, 6.87], [1.8, 6.31, 6.6], [-1.8, 3.86, 6.6], [-1.79, 2.54, 8.26], [-3.59, 3.8, 8.44], [0.0, 6.35, 8.44], [-0.0, 5.08, 10.31], [-1.8, 1.27, 10.23], [-1.8, 3.82, 10.23], [-1.8, 2.54, 12.02], [-3.59, 3.81, 12.02], [-0.0, 6.35, 12.02], [-0.0, 5.08, 13.82], [-1.8, 1.27, 13.82], [-1.8, 3.81, 13.82], [-1.8, 2.54, 15.61], [-3.59, 3.81, 15.61], [-0.0, 6.35, 15.61], [-0.0, 5.08, 17.41], [1.8, 6.35, 17.41], [-1.8, 3.81, 17.41], [-1.8, 2.54, 19.21], [-3.59, 3.81, 19.21], [-0.0, 6.35, 19.21], [-0.04, 5.06, 20.99], [1.83, 6.21, 21.03], [-1.76, 3.69, 20.96], [-1.77, 2.48, 22.69], [-3.36, 3.97, 22.95], [-0.02, 6.55, 22.7], [0.19, 5.33, 24.63], [-1.72, 1.55, 24.55], [-0.21, 4.69, 26.33], [-4.7, 5.78, 43.9], [-0.01, 0.99, 44.6], [2.76, 4.9, 42.39], [-3.51, 7.47, 42.32], [-4.43, 6.15, 40.19], [0.08, 1.1, 40.22], [2.76, 4.89, 38.09], [-3.5, 7.46, 38.09], [-4.42, 6.16, 35.97], [0.09, 1.11, 35.97], [2.76, 4.89, 33.85], [-3.5, 7.46, 33.85], [-4.42, 6.14, 31.74], [0.09, 1.1, 31.73], [2.68, 4.87, 29.62], [-3.5, 7.47, 29.62], [-4.66, 5.77, 28.04], [0.02, 0.99, 27.49], [-1.11, 3.24, 43.9], [-3.6, 3.53, 44.6], [-0.84, 7.44, 42.39], [0.08, 4.93, 42.32], [-0.84, 3.61, 40.19], [-3.52, 3.64, 40.22], [-0.83, 7.43, 38.09], [0.09, 4.92, 38.09], [-0.83, 3.62, 35.97], [-3.5, 3.65, 35.97], [-0.83, 7.43, 33.85], [0.09, 4.92, 33.85], [-0.87, 3.6, 31.76], [-3.54, 3.62, 31.68], [-0.82, 7.4, 29.49], [0.06, 4.91, 29.7], [-0.81, 3.52, 27.63], [-3.46, 3.6, 27.3]], "relaxed_positions_A": [[-3.59, 5.08, 6.87], [-1.8, 6.31, 6.6], [-5.39, 3.86, 6.6], [-1.79, 7.62, 8.26], [-3.59, 8.88, 8.44], [-3.59, 6.35, 8.44], [-3.59, 5.08, 10.31], [-1.8, 6.35, 10.23], [-5.39, 3.82, 10.23], [-1.8, 7.62, 12.02], [-3.59, 8.89, 12.02], [-3.59, 6.35, 12.02], [-3.59, 5.08, 13.82], [-1.8, 6.35, 13.82], [-5.39, 3.81, 13.82], [-1.8, 7.62, 15.61], [-3.59, 8.89, 15.61], [-3.59, 6.35, 15.61], [-3.59, 5.08, 17.41], [-1.8, 6.35, 17.41], [-5.39, 3.81, 17.41], [-1.8, 7.62, 19.21], [-3.59, 8.89, 19.21], [-3.59, 6.35, 19.21], [-3.6, 5.06, 20.98], [-1.85, 6.18, 21.01], [-1.72, 8.7, 21.09], [-1.87, 7.58, 22.94], [-3.63, 9.04, 22.74], [-3.74, 6.53, 22.77], [-3.78, 5.23, 24.46], [-1.88, 6.06, 24.49], [-5.47, 3.9, 24.49], [-3.59, 10.16, 6.87], [-5.39, 6.31, 6.6], [1.8, 3.86, 6.6], [-5.39, 7.62, 8.26], [0.0, 3.8, 8.44], [0.0, 1.27, 8.44], [3.59, 5.08, 10.31], [-5.39, 6.35, 10.23], [1.8, 3.82, 10.23], [1.8, 2.54, 12.02], [0.0, 3.81, 12.02], [0.0, 1.27, 12.02], [0.0, 0.0, 13.82], [-5.39, 6.35, 13.82], [1.8, 3.81, 13.82], [1.8, 2.54, 15.61], [0.0, 3.81, 15.61], [0.0, 1.27, 15.61], [0.0, 0.0, 17.41], [-5.39, 6.35, 17.41], [1.8, 3.81, 17.41], [1.8, 2.54, 19.21], [0.0, 3.81, 19.21], [0.0, 1.27, 19.21], [-7.1, 5.06, 20.95], [-5.37, 6.11, 20.83], [1.64, 3.62, 21.08], [1.77, 2.78, 23.05], [-0.18, 3.96, 23.05], [0.12, 1.4, 22.71], [0.04, 0.17, 24.41], [-5.39, 6.45, 24.7], [1.93, 4.07, 24.61], [0.0, 5.08, 6.87], [1.8, 6.31, 6.6], [-1.8, 3.86, 6.6], [-1.79, 2.54, 8.26], [-3.59, 3.8, 8.44], [0.0, 6.35, 8.44], [-0.0, 5.08, 10.31], [-1.8, 1.27, 10.23], [-1.8, 3.82, 10.23], [-1.8, 2.54, 12.02], [-3.59, 3.81, 12.02], [0.0, 6.35, 12.02], [0.0, 5.08, 13.82], [-1.8, 1.27, 13.82], [-1.8, 3.81, 13.82], [-1.8, 2.54, 15.61], [-3.59, 3.81, 15.61], [0.0, 6.35, 15.61], [0.0, 5.08, 17.41], [1.8, 6.35, 17.41], [-1.8, 3.81, 17.41], [-1.8, 2.54, 19.21], [-3.59, 3.81, 19.21], [0.0, 6.35, 19.21], [-0.04, 5.06, 21.02], [1.83, 6.19, 21.02], [-1.75, 3.67, 20.96], [-1.76, 2.47, 22.69], [-3.33, 3.98, 22.95], [-0.02, 6.55, 22.69], [0.19, 5.34, 24.65], [-1.71, 1.55, 24.55], [-0.22, 4.68, 26.33], [-4.72, 5.8, 43.92], [-0.03, 1.0, 44.62], [2.74, 4.91, 42.41], [-3.53, 7.48, 42.34], [-4.45, 6.17, 40.22], [0.06, 1.11, 40.25], [2.74, 4.91, 38.12], [-3.53, 7.47, 38.12], [-4.44, 6.18, 36.0], [0.07, 1.12, 36.0], [2.74, 4.91, 33.87], [-3.53, 7.47, 33.87], [-4.43, 6.16, 31.77], [0.07, 1.11, 31.74], [2.68, 4.9, 29.63], [-3.51, 7.49, 29.63], [-4.7, 5.84, 28.06], [-0.02, 1.02, 27.48], [-1.13, 3.26, 43.92], [-3.62, 3.54, 44.62], [-0.86, 7.45, 42.41], [0.06, 4.94, 42.34], [-0.86, 3.63, 40.22], [-3.54, 3.65, 40.25], [-0.85, 7.45, 38.12], [0.07, 4.93, 38.12], [-0.85, 3.64, 36.0], [-3.53, 3.66, 36.0], [-0.85, 7.45, 33.87], [0.07, 4.93, 33.87], [-0.88, 3.62, 31.79], [-3.55, 3.64, 31.7], [-0.84, 7.41, 29.53], [0.05, 4.93, 29.72], [-0.87, 3.57, 27.67], [-3.51, 3.64, 27.3]], "largest_force_eV_per_A": 0.074}, "notes_on_the_results": {"warnings": ["The joined cell has rearranged, moving an atom of O in ZrO₂ by 2.5 Å, and another search could end elsewhere.", "The crystals have begun to react or mix, and the values include that. These atoms have lost at least half of their shortest bonds to their own crystal, and are bonded to the other: 1 O of ZrO₂ (from Zr to Zn)."]}, "run_times": ["structure search with the learned potential PET-MAD and D3 (135 atoms): 328 s on 16 vCPUs (AMD EPYC).", "r²SCAN+rVV10 potentials and edges of a bulk crystal in our DFT code, 2 runs (2 to 3 atoms): 3 to 4 s each on 16 vCPUs (AMD EPYC).", "HSE06 band edges of a bulk crystal in our DFT code, 2 runs (2 to 3 atoms): 7 to 26 s each on 16 vCPUs (Intel Xeon).", "r²SCAN+rVV10 relaxation of a slab in our DFT code, 3 runs (36 to 135 atoms): 22 to 419 s each on 16 vCPUs (AMD EPYC).", "r²SCAN+rVV10 single point of a slab in our DFT code, 3 runs (36 to 135 atoms): 24 to 183 s each on 16 vCPUs (AMD EPYC)."]}